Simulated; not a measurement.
{"series": "Pairs of F on a site of O with a defect on a site of La in hexagonal La2O3, at the charge +1", "what_changes": "the partner", "about": "These values are gathered from the members' own records, and the series may have further members that aren't given here. A pair of members is compared in the methods that have both. The methods disagree on it if two put it in opposite orders, each by more than any stated margin, and it's otherwise too close to tell if one is within that margin. Signs are counted likewise. A percentage is null where the mean size is within the margin. Agreement between methods doesn't show that they're right.", "quantities": [{"quantity": "the relaxation volume with the Fermi level tied to the conduction band's edge, in Å³", "methods_and_checks": ["Plane-wave PAW DFT, from supercells' stresses, with each method on its own lattice. Against measurements, and as a share of their mean size, HSE06 missed the volumes of 12 dopants in Si, Ge, GaAs and diamond by 20% on average, the pressure shifts of 16 levels in Si, Ge, GaAs and InP by 19%, and the traceless dipoles of 6 defects in Si and diamond by 26%, with every clear sign right. Most of those levels' shifts are largely the band's own. No other host was checked, and so no oxide or nitride."], "members": [{"member": "Al on a site of La", "HSE06": -1.5, "DD-r²SCAN": -3.3, "r²SCAN": -3.3}, {"member": "Hf on a site of La", "HSE06": -0.4, "DD-r²SCAN": -2.3, "r²SCAN": -2.3}, {"member": "Y on a site of La", "HSE06": -2.7, "DD-r²SCAN": -3.9, "r²SCAN": -3.8}, {"member": "Zr on a site of La", "HSE06": -0.2, "DD-r²SCAN": -2.0, "r²SCAN": -2.0}], "agreement": {"margin": 0.7, "all methods": {"on_each_member's_sign": {"agree": 2, "disagree": 0, "too_close_to_tell": 2}, "on_each_pair's_order": {"agree": 4, "disagree": 0, "too_close_to_tell": 2}}, "DD-r²SCAN against HSE06": {"on_each_member's_sign": {"agree": 2, "disagree": 0, "too_close_to_tell": 2}, "on_each_pair's_order": {"agree": 4, "disagree": 0, "too_close_to_tell": 2}, "mean_difference": -1.67, "mean_absolute_difference_as_percent_of_the_mean_size": 139.6, "mean_absolute_difference_in_changes_between_members_as_percent_of_their_mean_size": 24.4}, "r²SCAN against HSE06": {"on_each_member's_sign": {"agree": 2, "disagree": 0, "too_close_to_tell": 2}, "on_each_pair's_order": {"agree": 4, "disagree": 0, "too_close_to_tell": 2}, "mean_difference": -1.65, "mean_absolute_difference_as_percent_of_the_mean_size": 137.5, "mean_absolute_difference_in_changes_between_members_as_percent_of_their_mean_size": 27.9}}}]}